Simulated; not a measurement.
{"property": "local vibrational modes of a defect", "host": "α-quartz SiO₂", "formula": "SiO2", "defect": "an interstitial H", "symbol": "H_i", "charge": "+1", "space_group_of_the_host": "P3_221", "series": ["Local modes of an interstitial atom in α-quartz SiO₂", "Local modes of H_i in α-quartz SiO₂, by charge", "Local modes of H_i(+1) across hosts"], "method": "Every value is calculated by DFT, and not measured, in the plane-wave PAW program VASP 6.6.1, and is in the meta-GGA r²SCAN unless it's under another method's name. The cell has 144 sites, on the lattice of r²SCAN in our DFT code, with one mean-value k-point, a cutoff of 500 eV and the PAW files H_GW, O_GW_new and Si. Its charge has a uniform background, and its forces no correction for that. Each run began with a rough one in PBEsol, from neutral atoms, whose mismatch in charge can set off a BRMIX warning there. The form and spin that it starts from were the lowest at this charge in HSE06, in a search of many sites, shapes and spins in our DFT code, on an earlier build, in which this charge is stable for some Fermi levels. That leaves out states whose carrier spreads into the host's bands. Such a search misses a lower form in about 4% of cases. r²SCAN relaxed that start, and moved the light atom (H#1) by ±0.02 Å along three axes. The other force constants began as the perfect supercell's in r²SCAN, with guessed springs for new bonds. Those that a local mode needs were then calculated, by further moves along it, until at least 95% of it lay along calculated moves. That analysis is by our own code. To compare methods, the GGAs PBEsol and RPBE were each set to relax the defect in that cell, and to move it there along the highest of those modes, up to three (only the highest of a degenerate set), allowing for a small change in their shape. All keep that one lattice. Each method's own would change its values. A stretch's anharmonic levels solve Schrödinger's equation on r²SCAN's curve along that mode alone. That leaves out its coupling to bends, rotation and the neighbours' own motion, which matters most for H between two atoms or in a strong hydrogen bond. There is no dispersion term, spin–orbit coupling, temperature or zero-point expansion of the lattice.", "lab_check": "For modes of H, r²SCAN passed a check against 43 measured lines, mostly stretches, in Si, Ge, III–V and II–VI compounds and oxides. Taking the anharmonic fundamental where one is given, it was 3.3% off on average and 12% at worst, and its changes between defects in one host were 15% off, with the right sign in all 61 that were over 3%. Ten of those stretches have only a harmonic value, which was 5% too high on average. With the same anharmonic shifts, HSE06 was about 4% off (mostly too high), PBEsol 6% (mostly too low) and RPBE 3%. Over both H and heavier atoms, 45 isotope shifts were 4.6% off. Most of the measured lines were read in abstracts, reviews and tables, and no mode in a gap of the host's bands was among them.", "known_error": "Most defects' modes in such crystals differ by under 3% between this cell and a smaller one. But among those for which the smaller was given up, as here, they differed by up to 15%, and no cell larger than this one was tried. Harder PAW files at 950 eV changed 115 defects' modes by 0.5% on average and 7% at most. Moving every atom changed three defects' by at most 0.2%. A mode near a band's edge can count as local in one cell and not in another, and one can be missed if it's weakly localised, above all in a gap, or if it lies mostly on a displaced neighbour. Under 1,000 cm⁻¹ HSE06's values, which come from its forces, are now and then rough. ", "definitions": "A local mode here lies outside the perfect crystal's phonon bands (over 1% above their top, or in a gap and 2.5% clear of them), and has at least 30% of its kinetic energy on the light atoms and their neighbours. The defect's other atoms may have modes of their own, which are given apart, and only where they were calculated and lie over 2% above the bands. The point group is that of the atoms within about 3 Å of the defect, to 0.05 Å. Modes that it makes degenerate are given as one, at their mean, since the cell's shape and its k-points can split them, and can lower the point group too. Wavenumbers are harmonic unless they're called anharmonic, and are for each element's commonest isotope. Whether a mode shows in infrared absorption or Raman scattering isn't calculated. A light atom's force constants and own wavenumbers are with every other atom held, along its three principal axes, and aren't lines of a spectrum. Its quartiles are those of the wavenumbers among which its kinetic energy along that axis is shared once all atoms move. Inside the host's bands these are rough, since they rest mostly on the perfect crystal's force constants, and are no sharp lines. A small v is a vacancy.", "notes": ["A smaller cell, of 72 sites, was tried first and given up. A light atom's bond came out 0.8% off the search's.", "In a cell of 72 sites with one k-point the highest compared wavenumber moved by +7%, so the methods aren't compared there, and HSE06 wasn't run.", "Its values may then still depend on the cell's size and the k-points."], "structure_in_r²SCAN": {"shape": "One H lies between the sites, with 1 O at 1.00 Å.", "point_group": "C1", "atoms_Å": {"H#1": "0.000 0.000 0.000", "O#2": "-0.017 -0.994 -0.094", "O#3": "-0.005 1.923 0.174"}, "largest_force_left_eV/Å": 0.01}, "electrons_in_r²SCAN": {"net_spin_μB": 0, "least_gap_within_one_spin_at_the_k_point_eV": 6.74, "energies_of_other_net_spins_above_it_unrelaxed_eV": {"2 μB": 6.8}}, "top_of_the_host's_phonon_bands_in_r²SCAN": "1226 cm⁻¹, from the force constants of a perfect cell of 144 sites. Those lack the long-range field of the longest longitudinal optical waves, which may lie higher, or in a gap. Without that field a gap among the optical bands can also close, and a mode in it then isn't listed.", "local_modes": [{"r²SCAN_wavenumber_cm⁻¹": 3186, "degeneracy": 1, "lies": "160% above the host's phonon bands", "motion": "It mainly stretches O#2–H#1.", "shares_of_its_kinetic_energy": {"H#1": 0.94, "O#2": 0.06}, "moves_for_a_longest_of_1": {"H#1": "0.03 1.00 0.09", "O#2": "0.00 -0.06 -0.01"}, "changes_of_bonds_with_those_moves": {"H#1–O#2": 1.06}, "direction_of_H#1's_move": "85° from the c axis", "isotopes_in_r²SCAN": [{"change": "D in place of H at H#1", "wavenumber_cm⁻¹": 2325, "shift_cm⁻¹": -861.4, "ratio_of_H's_to_D's": 1.371}, {"change": "¹⁸O in place of ¹⁶O at O#2", "wavenumber_cm⁻¹": 3175, "shift_cm⁻¹": -10.8}], "anharmonic_in_r²SCAN": {"fundamental_cm⁻¹": "not given, as the stretch pulls on the neighbours too hard for one coordinate to describe it, which makes its harmonic value rough too", "change_in_O#2–H#1_in_Å_and_energy_in_eV": ["-0.269 2.815", "-0.134 0.461", "0.000 0.000", "0.134 0.223", "0.269 0.621", "0.403 0.960", "0.537 1.155", "0.672 1.191"], "notes": ["The curve turns down again within its points, towards a second well."]}, "by_method_cm⁻¹": {"r²SCAN": 3186, "PBEsol": 2661, "RPBE": 3173}, "methods'_range_as_%_of_their_mean": 17.5}, {"r²SCAN_wavenumber_cm⁻¹": 1317, "degeneracy": 1, "lies": "7% above the host's phonon bands", "motion": "H#1 moves across its bond to O#2: a bend, or wag.", "shares_of_its_kinetic_energy": {"H#1": 0.83, "O#2": 0.09}, "moves_for_a_longest_of_1": {"H#1": "-0.84 0.07 -0.54", "O#2": "0.07 -0.01 0.05"}, "direction_of_H#1's_move": "57° from the c axis", "isotopes_in_r²SCAN": [{"change": "D in place of H at H#1", "no_value": "It then mixes with other modes, or no longer counts as local."}, {"change": "¹⁸O in place of ¹⁶O at O#2", "wavenumber_cm⁻¹": 1311, "shift_cm⁻¹": -6.2}], "by_method_cm⁻¹": {"r²SCAN": 1317, "PBEsol": 1313, "RPBE": 1273}, "methods'_range_as_%_of_their_mean": 3.4}], "light_atoms_in_r²SCAN": [{"atom": "H#1", "neighbours_Å": {"O#2": 0.998}, "nearest_N_O_or_F_that_it_faces": "O#3, at 1.93 Å from it and 2.93 Å from O#2, with an angle of 179° at the H", "principal_axes": [{"axis": "-0.03 -1.00 -0.09", "force_constant_eV/Å²": 35.3, "own_wavenumber_cm⁻¹": 3087, "quartiles_cm⁻¹": [3190, 3190, 3190]}, {"axis": "0.84 -0.07 0.54", "force_constant_eV/Å²": 5.84, "own_wavenumber_cm⁻¹": 1255, "quartiles_cm⁻¹": [1320, 1320, 1320]}, {"axis": "-0.54 -0.06 0.84", "force_constant_eV/Å²": 1.68, "own_wavenumber_cm⁻¹": 673, "quartiles_cm⁻¹": [670, 670, 700]}], "harmonic_zero_point_energy_saved_by_D_meV": 88}], "bonds_by_method_Å": {"H#1–O#2": {"r²SCAN": 0.998, "PBEsol": 1.036, "RPBE": 1.001}, "H#1···O#3": {"r²SCAN": 1.931, "PBEsol": 1.71, "RPBE": 1.969}}, "host_crystal": {"primitive_cell_Å": ["4.9192 0.0000 0.0000", "-2.4596 4.2602 0.0000", "0.0000 0.0000 5.4160"], "supercell_matrices": {"144 sites": [[-2, 1, 0], [-2, -3, 0], [2, 1, 2]]}}, "run_times": ["r²SCAN relaxation, force constants and local modes, in VASP, in the small cell (73 atoms): 3,159 s on 16 vCPUs (Intel Xeon).", "r²SCAN relaxation, force constants and local modes, in VASP, in the main cell (145 atoms): 7,748 s on 16 vCPUs (AMD EPYC).", "r²SCAN relaxation and displacements, in VASP, in the small cell (73 atoms): 844 s on 16 vCPUs (AMD EPYC).", "PBEsol relaxation and displacements, in VASP, in the main cell (145 atoms): 1,934 s on 16 vCPUs (AMD EPYC).", "RPBE relaxation and displacements, in VASP, in the main cell (145 atoms): 1,541 s on 16 vCPUs (AMD EPYC).", "r²SCAN single point at another spin, in VASP, in the main cell (145 atoms): 241 s on 32 vCPUs (AMD EPYC)."]}